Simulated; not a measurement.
{"formula": "Gd5In3O", "space_group": "I4/mcm", "property": "a calculation that gave no result", "of": {"calculation": "the vibrations' shifts with pressure"}, "method": {"name": "the vibrations' shifts with pressure, for the crystal as relaxed in r²SCAN", "program": "dft"}, "notes": ["The remaining notes are on the crystal's structure and ground state.", "r²SCAN can choose the wrong magnetic order in a metal."], "caution": "The crystal's structure or ground state is in some doubt; see the notes after the results.", "structure": {"cell": {"a": 8.217, "c": 14.377}, "sites": [["Gd", "4c", 0, 0, 0], ["Gd", "16l", 0.1541, 0.6541, 0.155], ["In", "4a", 0, 0, 0.25], ["In", "8h", 0.3677, 0.8677, 0], ["O", "4b", 0, 0.5, 0.25]], "relaxed_in": "r²SCAN", "starting_structure": "a guess, made by putting other elements into another crystal's structure, and relaxing or resizing it with learned potentials"}, "ground_state": {"method": "r²SCAN", "program": "dft", "energy_above_hull_meV_per_atom": 0, "magnetic_order": "antiferromagnetic"}, "notes_on_the_results": {"notes": ["It was stopped before it finished.", "The remaining notes are on the crystal's structure and ground state.", "In its magnetic order, a distortion shifts atoms by up to 0.01 Å, which is averaged out in the structure that is given."]}, "run_times": {"this_calculation": ["r²SCAN relaxation in a fixed cell, 5 runs (36 atoms, 100 k-points, spin-polarised): from 2.5 min (2 steps) to 3.4 min (3 steps) on 16 vCPUs (AMD EPYC), summing to 14 min.", "r²SCAN finite-difference Γ-point phonons with their ground state, unfinished (36 atoms, 100 k-points, spin-polarised): 10 h on 16 vCPUs (Intel Xeon).", "Together these used 164 vCPU-hours."]}}